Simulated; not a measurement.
{"formula": "YPdPtSi2", "space_group": "P4/nmm", "property": "plasma frequency and Fermi velocity", "method": {"name": "r²SCAN", "program": "The DFT code and BoltzTraP2 26.3.1", "known_error": "In our tests on 28 metals, its plasma frequencies missed the measured ones by 13% in the median and were mostly too high, most of all in the magnets Fe and FeSn, at 1.7 and 2.6 times the measured."}, "notes": ["BoltzTraP2 interpolated the bands from 765 irreducible k-points. The sums over the Fermi surface are at 300 K, without spin–orbit coupling. The plasma frequency is Drude's, unscreened. All electrons are taken to have one mean free path λ, which isn't calculated. Correlations that make electrons heavier are left out."], "values": {"plasma_frequency_eV": 5.01, "rms_fermi_velocity_1e5_m_per_s": 6.22, "resistivity_times_mean_free_path_1e-16_ohm_m2": 12.7, "lowest_plasma_frequency_eV": 3.73, "highest_plasma_frequency_eV": 5.54, "resistivity_times_mean_free_path_along_best_axis_1e-16_ohm_m2": 10.6, "resistivity_times_mean_free_path_along_worst_axis_1e-16_ohm_m2": 21.2}, "structure": {"origin_choice": 2, "cell": {"a": 4.169, "c": 9.868}, "sites": [["Y", "2c", 0.25, 0.25, 0.2525], ["Pd", "2a", 0.75, 0.25, 0], ["Pt", "2c", 0.25, 0.25, 0.6239], ["Si", "2b", 0.75, 0.25, 0.5], ["Si", "2c", 0.25, 0.25, 0.8666]], "relaxed_in": "r²SCAN", "starting_structure": "a guess, made by putting other elements into another crystal's structure, and relaxing or resizing it with learned potentials"}, "ground_state": {"method": "r²SCAN", "program": "dft", "energy_above_hull_meV_per_atom": 0, "magnetic_order": "none"}, "notes_on_the_results": {"notes": ["The plasma frequency is 5.54 eV in the ab plane and 3.73 along c, with a root mean square of 5.01. On their own k-mesh, these sums have 0.43 states per eV and atom at the Fermi level.", "The resistivity times λ is 10.6 × 10⁻¹⁶ Ω m² in the ab plane and 21.2 along c, with a harmonic mean of 12.7."]}, "run_times": {"this_property": ["r²SCAN single point with band energies (10 atoms, 256 k-points, bands at 56 k-points): 15 s on 4 vCPUs (AMD EPYC).", "r²SCAN single point with band energies, 6 runs (10 atoms, 256 k-points): from 7 s (bands at 312 k-points) to 21 s (bands at 765 k-points) on 16 vCPUs (AMD EPYC), summing to 81 s.", "BoltzTraP2, band interpolation and Boltzmann transport, 4 runs (10 atoms, 6 bands): from 5 s (56 irreducible k-points) to 9 s (765 irreducible k-points) on 4 vCPUs (Intel Xeon), summing to 25 s.", "Together these used 24 vCPU-minutes."]}}